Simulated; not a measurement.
{"material": "Pnnm CuSe₂(010) on R-3c IrF₃(10-14)", "family": "metals on semiconductors and insulators", "design": {"substrate": "IrF3", "film": "CuSe2", "fit": 1}, "method": "One abrupt interface between two stoichiometric slabs in vacuum, at 0 K, with the film strained to the substrate. Indices are on the axes of each space group's standard setting. Each crystal was relaxed beforehand in r²SCAN+rVV10 in VASP. The learned potential PET-MAD ranked its faces and endings, and with D3 chose the arrangement, and but for magnetic metals and some other magnets set the film's thinning and inner displacements and each slab's far face, which DFT holds as they are. r²SCAN+rVV10 in our DFT code (PAW, 480 eV, dipole correction) relaxed up to 6 Å on each side of the interface, and the same atoms of each slab alone, for up to three pairs of endings. The values are those of the pair with the highest work of separation less the cost of its two cuts, which is the potential's less what the bare slabs gain in DFT. Band edges are those of the unstrained bulk crystals in HSE06, plus any spin–orbit shift from r²SCAN in VASP, lined up by the atoms' potentials in each slab's middle, and followed to the interface along any field there.", "check_against_measurements": {"summary": "The barriers were compared with published measurements on 249 pairs, whatever face was measured and with a pair's two barriers related by its measured gap, and were 0.45 eV off for electrons and 0.53 for holes (root mean square), with the largest misses on wide gaps. Their differences between two substrates under one metal beat predicting none, though for electrons only narrowly without the gaps of over 5 eV, but those between two metals on one substrate didn't: they were 0.44 eV off against 0.38, though 70% of those measured at 0.2 eV or more had the right sign. The works were compared with those of 62 pairs, mostly from liquid drops on ceramics or glass and then raised by 28% (the median by which the solid metals' calculated surface energies exceed their liquids' measured surface tensions), and were 0.76 J/m² too high on average, most of all on nitrides, SiC and diamond, and their differences were worse than predicting none (1.04 against 0.54 J/m²). The dipole is unchecked. Where two metals' barriers were calculated to differ by 0.65 eV or more, the measured difference was typically a third of that, so a ranking of metals is the calculation's, and may not hold in real contacts. The 25 electron barriers that were calculated at 0.6 eV or less, with 1.5 eV or more for holes, were 0.5 eV too low on average. About a fifth of the library was added after this comparison: most of its magnets, ordered alloys and semimetals, every crystal of over 24 atoms, and those with Pr, Nd or a noble gas. Eleven electron barriers with those metals, seven of them Cr's, were then 0.77 eV off, or 0.43 without Cr on BN, which was 2.2 eV too low. Three more were stopped unfinished.", "properties": {"electron barrier": {"bar": "missed, with an error in a change of substrate of 0.63 eV, against a bar of 0.40 and 1.31 for predicting no change", "least_change_taken_as_resolved": "0.65 eV"}, "hole barrier": {"bar": "missed, with an error in a change of substrate of 0.80 eV, against a bar of 0.40 and 1.71 for predicting no change", "least_change_taken_as_resolved": "0.8 eV"}}, "failed": {"a barrier's change between two metals on one substrate": "an error of 0.44 eV, against a bar of 0.40 and 0.38 for predicting no change", "work of separation": "an error in a change of 1.04 J/m², against a bar of 0.45 and 0.54 for predicting no change"}}, "known_limit": "Against measurements of liquid metals on crystals with a gap, this method's works of separation did worse than predicting no change. They are those of ideal, clean faces, and can be many times the measured ones, above all on diamond, SiC and nitrides. Our DFT code often warns that a k-mesh, which is shifted off Γ, lacks the crystal's symmetry. For 107 bulk crystals with that warning, the HSE06 gaps were within 0.1 eV of VASP's. Its effect on the slabs is untested.", "warnings": ["Nothing tests how far the two crystals would react in time, or whether this interface could be grown. Other faces, endings or oxygen contents can give very different values."], "caution": "Some of these results are doubtful; see the notes after them.", "substrate": {"formula": "IrF3", "space_group": "R-3c", "lattice_lengths_A": [4.888, 4.888, 13.604], "face": "(10-14)", "cells_in_the_ending": 1, "outer_planes_before_relaxing": "F₂, Ir₂F₂ at 0.9 Å, F₂ at 1.7 Å, F₂ at 2.7 Å", "on_the_relaxed_bare_face": "each element's outermost atom lies at a depth of 0.0 Å for F and 1.2 Å for Ir", "hse06_gap_eV": 3.23, "r2scan_rvv10_gap_without_spin_orbit_coupling_eV": 1.74, "spin_orbit_coupling_included": true, "bare_ionisation_energy_eV": 7.97, "bare_electron_affinity_eV": 4.74}, "film": {"formula": "CuSe2", "space_group": "Pnnm", "lattice_lengths_A": [5.006, 6.195, 3.737], "face": "(010)", "cells_in_the_ending": 1, "outer_planes_before_relaxing": "Se, Cu at 0.7 Å, Se at 1.4 Å", "on_the_relaxed_bare_face": "each element's outermost atom lies at a depth of 0.0 Å for Se and 1.0 Å for Cu", "note": "The lattice lengths are the unstrained crystal's, and the bare levels the strained film's.", "bare_work_function_eV": 5.04}, "fit": "2 cells of CuSe₂(010) on 1 of IrF₃(10-14), with [100] along [1-210], in 35.4 Å² and 80 atoms; the film is strained by −2.4% and −3.1% in the plane and +4.5% along its normal", "values": {"electron_barrier_eV": 2.41, "hole_barrier_eV": 0.82, "work_of_separation_J_per_m2": 2.03, "shortest_distance_across_A": 2.22, "interface_dipole_eV": -2.11}, "standard_errors": {}, "definitions": {"electron_barrier_eV": "The substrate's conduction edge less the Fermi level.", "hole_barrier_eV": "The Fermi level less the substrate's valence edge.", "work_of_separation_J_per_m2": "The energy to part the interface into two relaxed slabs, with the film still strained.", "shortest_distance_across_A": "The shortest distance between an atom of the substrate and one of the film.", "interface_dipole_eV": "How far joining raises the film's levels against the substrate's, from where a common vacuum level puts them."}, "search": ["the learned potential PET-MAD, with D3's dispersion, relaxed 32 placings of 3 pairs of endings, and has a work of separation of 1.98 J/m² for this one", "IrF₃ ends, before relaxing and in one cell of its face, in F₂, Ir₂F₂ at 0.9 Å, F₂ at 1.7 Å, F₂ at 2.7 Å", "CuSe₂ ends, before relaxing and in one cell of its face, in Se, Cu at 0.7 Å, Se at 1.4 Å"], "other_endings": ["in the same DFT with IrF₃ ending in F, F at 0.9 Å, Ir₂F₂ at 1.8 Å, F₂ at 2.7 Å (the cut goes through a plane of F₂, and leaves it partly filled, with F), which ranks 0.57 J/m² behind: electron barrier 2.38 eV, hole barrier 0.85 eV, dipole −2.33 eV and work of separation 1.63 J/m², with a bare ionisation energy of 8.22 eV for IrF₃ and Cu–F nearest across (its joined cell's furthest atom, of Cu, moved 2.10 Å; less sure, for a field in a slab, states deep in a bare slab's gap and a rearranged joined cell)", "in the same DFT with IrF₃ ending in F₂, Ir₂F₂ at 1.8 Å, F₂ at 2.7 Å, which ranks 0.59 J/m² behind: electron barrier 2.46 eV, hole barrier 0.77 eV, dipole −2.13 eV and work of separation 1.60 J/m², with a bare ionisation energy of 7.94 eV for IrF₃ and Cu–F nearest across (its joined cell's furthest atom, of F, moved 2.43 Å; less sure, for a field in a slab, states deep in a bare slab's gap, a rearranged joined cell, a rearranged bare slab and the start of a reaction or of mixing)"], "bonding": "shortest distance across 2.22 Å (Cu–F, the film's atom first); contacts within 1.17 times their covalent radii and 0.7 Å of both atoms' shortest: Se–Ir 5.7 per nm² at 2.31–2.34 Å", "structure": {"cell_A": [[4.888, 0.0, 0.0], [0.0, 7.24, 0.0], [0.0, 0.0, 44.8]], "symbols": "F F Ir Ir F F F F F F Ir Ir F F F F F F Ir Ir F F F F F F Ir Ir F F F F F F Ir Ir F F F F F F Ir Ir F F F F F F Ir Ir F F F F Se Cu Se Se Cu Se Se Cu Se Se Cu Se Se Cu Se Se Cu Se Se Cu Se Se Cu Se", "substrate_atoms": 56, "positions_from_the_learned_potential_A": [[1.27, 2.89, 7.05], [3.62, 6.5, 7.05], [4.87, 5.77, 8.27], [0.01, 2.15, 8.27], [0.89, 0.33, 8.18], [4.0, 3.95, 8.17], [3.28, 1.28, 9.2], [1.6, 4.9, 9.2], [4.13, 6.01, 10.1], [0.76, 2.38, 10.1], [2.44, 1.65, 10.98], [2.45, 5.27, 10.98], [3.31, 3.45, 10.96], [1.58, 7.07, 10.96], [0.8, 4.52, 11.85], [4.08, 0.9, 11.85], [1.65, 2.02, 12.8], [3.23, 5.64, 12.8], [4.89, 4.9, 13.66], [4.89, 1.28, 13.66], [0.87, 6.71, 13.66], [4.02, 3.09, 13.66], [3.23, 0.54, 14.51], [1.65, 4.16, 14.51], [4.1, 5.32, 15.45], [0.79, 1.7, 15.45], [2.44, 0.96, 16.31], [2.44, 4.58, 16.31], [3.31, 2.77, 16.31], [1.58, 6.39, 16.31], [0.79, 3.84, 17.17], [4.1, 0.22, 17.17], [1.65, 1.38, 18.1], [3.23, 5.0, 18.1], [4.89, 4.26, 18.96], [4.89, 0.64, 18.96], [0.87, 6.07, 18.96], [4.02, 2.45, 18.96], [3.23, 7.14, 19.82], [1.65, 3.52, 19.82], [4.1, 4.65, 20.76], [0.79, 1.03, 20.76], [2.43, 0.26, 21.63], [2.46, 3.88, 21.62], [3.3, 2.06, 21.6], [1.59, 5.68, 21.64], [0.8, 3.15, 22.45], [4.12, 6.77, 22.42], [1.6, 0.62, 23.44], [3.28, 4.26, 23.42], [0.05, 3.5, 24.34], [4.8, 7.12, 24.33], [0.84, 5.33, 24.36], [4.02, 1.71, 24.21], [3.1, 6.41, 25.05], [1.69, 2.76, 25.12], [2.16, 2.06, 37.75], [0.8, 3.87, 36.81], [4.06, 2.06, 36.39], [1.66, 3.87, 34.45], [3.18, 2.06, 33.76], [4.69, 3.86, 33.04], [2.24, 2.08, 31.25], [0.76, 3.88, 30.42], [4.1, 2.06, 29.84], [1.47, 3.94, 27.89], [3.11, 2.09, 27.54], [4.32, 3.83, 26.55], [2.16, 5.68, 37.75], [0.8, 0.25, 36.81], [4.06, 5.68, 36.39], [1.66, 0.25, 34.45], [3.18, 5.68, 33.76], [4.69, 0.24, 33.04], [2.26, 5.66, 31.25], [0.73, 0.24, 30.55], [4.09, 5.67, 29.8], [1.73, 0.27, 28.08], [3.12, 5.73, 27.35], [4.78, 0.26, 26.65]], "relaxed_positions_A": [[1.27, 2.89, 7.05], [3.62, 6.5, 7.05], [4.87, 5.77, 8.27], [0.01, 2.15, 8.27], [0.89, 0.33, 8.18], [4.0, 3.95, 8.17], [3.28, 1.28, 9.2], [1.6, 4.9, 9.2], [4.13, 6.01, 10.1], [0.76, 2.38, 10.1], [2.44, 1.65, 10.98], [2.45, 5.27, 10.98], [3.31, 3.45, 10.96], [1.58, 7.07, 10.96], [0.8, 4.52, 11.85], [4.08, 0.9, 11.85], [1.65, 2.02, 12.8], [3.23, 5.64, 12.8], [4.89, 4.9, 13.66], [4.89, 1.28, 13.66], [0.87, 6.71, 13.66], [4.02, 3.09, 13.66], [3.23, 0.54, 14.51], [1.65, 4.16, 14.51], [4.1, 5.32, 15.45], [0.79, 1.7, 15.45], [2.44, 0.96, 16.31], [2.44, 4.58, 16.31], [3.31, 2.77, 16.31], [1.58, 6.39, 16.31], [0.79, 3.84, 17.17], [4.1, 0.22, 17.17], [1.65, 1.38, 18.1], [3.23, 5.0, 18.1], [4.89, 4.26, 18.96], [4.89, 0.64, 18.96], [0.87, 6.07, 18.96], [4.02, 2.45, 18.96], [3.23, 7.14, 19.82], [1.65, 3.52, 19.82], [4.1, 4.67, 20.76], [0.79, 1.04, 20.76], [2.43, 0.28, 21.62], [2.46, 3.9, 21.61], [3.31, 2.08, 21.58], [1.59, 5.7, 21.64], [0.78, 3.18, 22.43], [4.13, 6.79, 22.4], [1.6, 0.67, 23.42], [3.3, 4.29, 23.39], [0.07, 3.53, 24.33], [4.81, 7.15, 24.31], [0.87, 5.36, 24.3], [4.02, 1.74, 24.15], [3.11, 6.38, 24.99], [1.72, 2.81, 25.08], [2.12, 2.07, 37.84], [0.76, 3.88, 36.89], [4.03, 2.07, 36.47], [1.62, 3.88, 34.54], [3.14, 2.07, 33.85], [4.65, 3.88, 33.12], [2.2, 2.11, 31.23], [0.8, 3.92, 30.31], [4.1, 2.07, 29.86], [1.5, 3.97, 27.83], [3.11, 2.1, 27.54], [4.31, 3.85, 26.52], [2.12, 5.69, 37.84], [0.76, 0.26, 36.89], [4.03, 5.69, 36.47], [1.62, 0.26, 34.54], [3.14, 5.69, 33.85], [4.65, 0.26, 33.12], [2.24, 5.67, 31.26], [0.71, 0.24, 30.6], [4.08, 5.71, 29.82], [1.77, 0.26, 28.05], [3.08, 5.78, 27.12], [4.82, 0.32, 26.61]], "largest_force_eV_per_A": 0.027}, "notes_on_the_results": {"warnings": ["The slab of IrF₃ carries a field, by which its levels are put 0.18 eV higher at the interface than in its middle. The values are less sure for that.", "Alone, the slab of IrF₃ has states deep in its gap, as a face that isn't fully reconstructed does. Its bare levels, the dipole and the work may therefore be far from a real surface's, and so may the line-up where the crystals hardly bond."]}, "run_times": ["structure search with the learned potential PET-MAD and D3 (80 atoms): 286 s on 16 vCPUs (AMD EPYC).", "r²SCAN+rVV10 potentials and edges of a bulk crystal in our DFT code (8 atoms): 5 s on 16 vCPUs (AMD EPYC).", "HSE06 band edges of a bulk crystal in our DFT code (8 atoms): 9 s on 16 vCPUs (AMD EPYC).", "r²SCAN+rVV10 relaxation of a slab in our DFT code, 7 runs (24 to 80 atoms): 45 to 632 s each on 16 vCPUs (AMD EPYC).", "r²SCAN+rVV10 single point of a slab in our DFT code, 7 runs (24 to 80 atoms): 35 to 423 s each on 16 vCPUs (AMD EPYC, Intel Xeon)."]}